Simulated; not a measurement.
{"reaction": "MoO2F2 + Si2H6 → MoO(SiH3O)(SiH3)F2", "what": "Addition in the gas: the Si–SiH3 bond of Si2H6 adds across Mo=O, with SiH3 going to Mo.", "about": "One reaction of two uncharged molecules in the gas. The first is a precursor for atomic layer or chemical vapour deposition, a fragment of one or the product of its earlier exchanges, and the other a co-reactant, etchant, by-product or radical that it may meet. Such reactions run where doses overlap, and are only analogues of those on a surface. The reaction was listed by rule, so the same pair may react faster in another way, and its molecules may never have been made. Each is taken as a monomer, though some, such as BH3 and many of Al's, dimerise. Formulas show which atoms are joined, and no multiple bonds.", "method": {"program": "PySCF 2.15.1, in Gaussian basis sets with density fitting. Elements beyond Kr have scalar-relativistic core potentials, and lighter ones no relativity.", "search": "The learned potential OrbMol-v2 searched each molecule's shapes, conformers and spins. It sought the path from random guesses with the bonds half made, and by drawing the free molecules together, and followed each saddle down on both sides. Isomers of one complex are taken to interconvert freely.", "structures": "The lowest few forms of each molecule and the lowest path's saddles were relaxed in ωB97X-D3(BJ), in def2-TZVP with def2-SVP on C and H. So were that path's intermediates, and the reactants' complex and the deepest one where the potential binds them by over 34 kJ/mol, in one whole spin. That functional also gave the harmonic vibrations (by finite differences), the dipoles, the Mayer bond orders and the Hirshfeld charges, whose free atoms are spherical, spin-restricted Hartree–Fock ones.", "energies": "Single points on those structures in def2-TZVPD, with no counterpoise correction. ωB97M-V is the main method, and each molecule has the spin that is lowest in it. Open shells are unrestricted, and so is a singlet saddle, pair's complex or molecule with a partly filled d shell, where ωB97X-D3(BJ) finds that lower. Those states were tested for stability only in that functional, from which the others start. The d⁰ molecules of Cr, Ru and Os were tested too, unless a doubt says otherwise, but are taken as open shells only where all four functionals prefer that by 8 kJ/mol or more, since exact exchange favours it. Other singlet molecules are restricted and untested. r²SCAN has no exact exchange, and usually puts barriers too low. Spin–orbit coupling is left out, but for the levels of free O, OH and halogen atoms, which are from separate first-order PBE0 runs in our DFT code.", "CCSD(T)": "On restricted Hartree–Fock orbitals with a frozen core, in def2-TZVPP, plus MP2's change on going to def2-QZVPP. It isn't extrapolated to a complete basis. Transition metals' outer s and p shells, and the d shells of Ga to Br and In to I, are correlated in these valence bases with no counterpoise correction, which overbinds their saddles and complexes (by up to 26 kJ/mol, or 39%, in a few tests in MP2).", "thermal_terms": "Ideal gases at 1 bar, of rigid rotors with unscaled harmonic vibrations, each in one conformer. The entropy of modes under about 100 cm⁻¹ is damped by Grimme's formula. All the methods share these terms.", "rates": "Transition-state theory from the free reactants over each saddle, with Eckart's tunnelling. That is in series with their meeting, as hard spheres 5 Å across, and with the products' parting, by detailed balance with such a meeting (or for a single product, with its falling apart at kT/h). They're forward rates, in the limit of high pressure, with any complex in a steady state. An error of 10 kJ/mol changes one eightfold at 300 °C. The shared entropies' error can be tenfold too, and isn't in the spread."}, "known_errors": ["Against measurements on small molecules, ωB97M-V missed three of our five marks. Its reaction enthalpies are off by 7 kJ/mol on average (8%) in 27 cases with no transition metal, which passed, and by 20 (24%) in 14 with one, which missed. Its 16 rates of abstraction are off threefold on average, which passed. Its 12 other rates are off twentyfold, and their changes between like cases by 106%, which missed. The worst are its only two of transition metals: Ti(NMe2)4 with NH3 is ten million times too slow, for no known reason, and Fe(CO)4 with H2, which changes spin, 20,000 times too fast. Its 20 activation energies are off by 7 kJ/mol (42%), which missed. In that order CCSD(T), which lacks that Ti case, is off by 6%, 16%, elevenfold, eightfold and 21%. Four more cases have no calculated rate. Nearly all the rates are of silanes and germanes, and none is of Mo, W, Ru, Rh or Ir, nor of an exchange between centres, a silylation, an addition to an oxo or a transfer of O.", "In 47 random cases with a rate, most of them small, a separate search from other random starts gave one over ten times higher in 1 (2%), by 300,000 times, and over ten times lower in 2.", "DFT refines only the potential's lowest saddle for a stage, unless that fails. "], "molecules": {"MoO2F2": {"spin": "singlet", "charges_e": ["Mo +1.10"], "dipole_D": 0.82, "symmetry_number": 2}, "Si2H6": {"spin": "singlet", "reacting_bonds": ["Si–Si 2.33 Å, order 0.95"], "charges_e": ["Si +0.20"], "dipole_D": 0.0, "symmetry_number": 6}, "MoO(SiH3O)(SiH3)F2": {"spin": "singlet", "reacting_bonds": ["Mo–Si 2.54 Å, order 0.94", "Si–O 1.66 Å, order 0.96"], "charges_e": ["Mo +0.91", "Si +0.42"], "dipole_D": 3.47, "symmetry_number": 1}}, "the_parted_bond_in_the_product": "Si–Si 3.58 Å, order 0.00", "reaction_enthalpy_at_298_K_kJ_mol": {"ωB97M-V": -70.7, "PW6B95-D3(BJ)": -65.1, "PBE0-D3(BJ)": -55.7, "r²SCAN-D4": -52.7, "CCSD(T)": -55.1, "range": "18.0 kJ/mol, 30% of their mean size", "signs": "agree"}, "of_which_zero_point_kJ_mol": 8.1, "reaction_entropy_at_298_K_J_mol_K": -146.1, "ωB97M-V_reaction_free_energy_at_1_bar_kJ_mol": {"100 °C": -15.5, "200 °C": 0.1, "300 °C": 15.6, "400 °C": 31.0}, "paths": [{"whole_spin": "singlet", "tries": 192, "path": "The lowest found. A lower one may exist.", "stages": [{"saddle_between": "the reactants' complex and the product, by descents in DFT", "imaginary_mode_cm-1": "255i", "enthalpy_over_the_free_reactants_at_298_K_kJ_mol": {"ωB97M-V": 111.3, "PW6B95-D3(BJ)": 100.3, "PBE0-D3(BJ)": 104.5, "r²SCAN-D4": 106.2, "CCSD(T)": 115.8, "range": "15.5 kJ/mol, 14% of their mean size", "signs": "agree"}, "of_which_zero_point_kJ_mol": 8.9, "entropy_at_298_K_J_mol_K": -169.1, "parting": ["Si–Si 2.62 Å, order 0.52"], "forming": ["Mo–Si 2.73 Å, order 0.56", "Si–O 1.99 Å, order 0.51"], "other_bonds_between_the_two": ["Mo–Si 2.84 Å, order 0.31"], "charge_on_the_first_reactants_atoms_e": -0.11, "structure_Å": "Mo 0.00 0.00 0.00; F -1.66 -0.43 -0.70; F 0.05 -1.81 0.54; O 0.99 0.58 -1.29; O -0.31 1.27 1.02; Si 1.94 -0.40 1.88; H 2.69 0.74 2.45; H 2.70 -1.66 1.83; H 0.73 -0.60 2.72; Si 2.79 0.30 -0.49; H 3.85 -0.02 0.51; H 3.01 -0.72 -1.53; H 3.04 1.73 -0.76"}]}], "rates": {"°C": [100, 200, 300, 400], "log10_rate_constant_cm3_per_molecule_and_s": {"ωB97M-V": [-30.9, -27.4, -25.2, -23.6], "PW6B95-D3(BJ)": [-29.3, -26.2, -24.2, -22.7], "PBE0-D3(BJ)": [-29.9, -26.7, -24.6, -23.1], "r²SCAN-D4": [-30.1, -26.9, -24.7, -23.2], "CCSD(T)": [-31.5, -27.9, -25.6, -23.9], "range": [2.2, 1.7, 1.4, 1.2]}, "ωB97M-V_log10_chance_per_collision": [-21.4, -18.0, -15.8, -14.2], "ωB97M-V_limited_at_300_°C_by": "a saddle", "ωB97M-V_tunnelling_factor_at_the_highest_saddle": [1.0, 1.0, 1.0, 1.0]}, "doubts": ["A single product has to lose its energy in collisions, so at a reactor's low pressure the rate can be far lower, or the product may fall apart in another way."], "run_times": ["search over shapes, conformers and spins, with the learned potential OrbMol-v2, 3 runs (5 to 13 atoms): 14 to 42 s each on 4 vCPUs (AMD EPYC, Intel Xeon).", "ωB97X-D3(BJ) relaxations and vibrations, and single points in four functionals, in PySCF, 2 runs (5 to 13 atoms): 117 to 1,772 s each on 8 vCPUs (AMD EPYC).", "ωB97X-D3(BJ) relaxations and vibrations, and single points in four functionals, in PySCF (8 atoms): 60 s on 4 vCPUs (AMD EPYC).", "search for a reaction's path, with the learned potential OrbMol-v2, 2 runs (13 atoms): 196 to 460 s each on 16 vCPUs (AMD EPYC, Intel Xeon).", "ωB97X-D3(BJ) saddle search and vibrations, and single points in four functionals, in PySCF (13 atoms): 2,434 s on 8 vCPUs (Intel Xeon).", "CCSD(T) in a triple-zeta basis, and MP2 in that and a quadruple-zeta one, in PySCF, 2 runs (13 atoms): 2,584 to 3,254 s each on 16 vCPUs (AMD EPYC).", "CCSD(T) in a triple-zeta basis, and MP2 in that and a quadruple-zeta one, in PySCF (5 atoms): 209 s on 8 vCPUs (AMD EPYC).", "CCSD(T) in a triple-zeta basis, and MP2 in that and a quadruple-zeta one, in PySCF (8 atoms): 59 s on 4 vCPUs (AMD EPYC)."]}